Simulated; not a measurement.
{"what": "One Ne atom of 25 eV hits Si(100)-(2×1), with one H on each dimer atom, along the normal, as an ion from a plasma would", "aimed_at": "a point 0.1 Å from the highest Si atom", "series": "Other records change one of the energy, the projectile, the angle, the aim and the surface.", "method": "Born–Oppenheimer dynamics on r²SCAN forces from plane-wave PAW DFT in VASP, at a cutoff of 400 eV, with the PAW files Si_GW, H_GW and Ne_GW, the Γ point, Gaussian smearing of 0.08 eV and no dipole correction. Our script moved the atoms by velocity Verlet, with a varying time step. The slab was relaxed in r²SCAN, to forces of 0.04 eV/Å, and starts at rest, with no thermal or zero-point motion. The Ne arrives as a neutral atom with 25 eV far from the surface, and stands for an ion that has been neutralised on its way in. The atoms at the slab's back are on weak springs, with friction and a mass of at least 16 daltons, so that they take up the shock as a deep solid would. Atoms over 6.1 Å to the side of the first contact have a weaker friction, which takes up what would have spread sideways, unless the projectile has touched them or they're off their sites. Spin-polarised states are tried as atoms come loose. They're also tried every 70 steps while a bond is broken. If a trial's state is lower, and the atom or group that gains the moment is loose, that gets the difference back as motion, having been pulled back by too high a state. Otherwise the difference is lost. Whatever comes clear of the slab is taken out of the cell, and its energy is corrected for the rest of its way by calculating it and the slab apart. The run ends 60 fs after the last atom had 1 eV or was on its way out, or at a limit of time or steps. It goes on for up to 510 fs after the hardest collision while a halogen, or a projectile heavier than He, is driven in and most of the energy is potential, since it may then rebound. If a bond has changed, an atom other than H is over 2 Å from its place, or the slab has gained or lost an atom, it's then relaxed with its back held, which is a sudden quench.", "surface": "The slab was cut from the bulk crystal, with 7 atomic layers and an H-capped back. The lowest 2 layers and their H are held. This is the flat monohydride, whereas a wafer that was last cleaned in HF is rougher and richer in H. For this impact it was repeated sideways, to 2 times the area and thickened by 2.7 Å of its crystal. The cell is Si₁₄₄H₄₈, over 236 Å², and 13.1 Å thick. Here only 64 atoms count as its back, and the rest are free.", "known_errors": "This is one trajectory, and no yield or mean. The first collision changes smoothly with the aim and the energy, but what leaves and what damage stays can change wholly with a shift of a few tenths of an Å, as a real surface's vibrations would bring. The surface is undamaged, where one under a plasma is soon disordered. The electrons stay in their ground state, so an ion's neutralisation energy and any heating of the electrons are left out. Along the part of its path that lies no more than 1 Å outside the slab, Lindhard and Scharff's formula puts the projectile's loss to them at 0.6 eV (2% of its energy), which is only a rough guide for so slow an atom. The usual cells' sizes and frictions were tested with the learned potential NEP89 and a ZBL repulsion, on 780 impacts of Ar at 25 to 75 eV on 13 surfaces, against cells of about 800 to 1,500 atoms, which for the amorphous ones were wider but no deeper. The projectile's fate was the same in 97%, and the energy that it kept differed by a mean 0.4% of the impact's. Where either cell lost an atom off its top, both lost as many in about 70%. The counts of broken bonds differed by 28% of their mean. This sort of impact hasn't been checked against measurements.", "depths": "Depths count down from the host's top, which is the highest atom of its own elements in the slab at rest, outside any loose molecule, and are negative above that. Bonds are judged by distance.", "first_atoms_near_the_line_of_flight_in_r²SCAN": [{"atom": "H", "depth_Å": -1.39, "off_the_line_by_Å": 0.58, "bonded_to": "1 Si", "its_shortest_bond_Å": 1.49, "Bader_charge_e": -0.62}, {"atom": "Si", "depth_Å": 0.01, "off_the_line_by_Å": 0.1, "bonded_to": "3 Si and 1 H", "its_shortest_bond_Å": 1.49, "Bader_charge_e": 0.57}, {"atom": "Si", "depth_Å": 1.22, "off_the_line_by_Å": 1.94, "bonded_to": "4 Si", "its_shortest_bond_Å": 2.35}, {"atom": "Si", "depth_Å": 4.03, "off_the_line_by_Å": 1.17, "bonded_to": "4 Si", "its_shortest_bond_Å": 2.33}], "outcome_in_r²SCAN": "The Ne is reflected, and keeps 1.30 eV (5.2% of its energy). Knocked off the top: H. Once relaxed, atoms of the slab that have moved by over 1 Å: 1 Si (it began 1.2 Å beneath the host's top). The furthest move is 1.01 Å. Bonds between its remaining atoms that are broken: 1 Si–Si. New ones: 1 Si–Si (2.47 Å).", "the_trajectory_in_r²SCAN": {"fs": 402, "steps": 268, "the_projectile's_greatest_depth_Å": -0.87, "its_closest_approaches_Å": {"H": 1.35, "Si": 1.24}, "falls_to_a_lower_electronic_state": ["0.23 eV at 81 fs", "0.07 eV at 101 fs"], "what_came_clear": [{"what": "H", "through": "the top", "clear_after_fs": 136, "from_depths_Å": [-1.4], "degrees_from_the_normal": 12, "cost_of_the_rest_of_its_way_when_taken_out_eV": 0.01}, {"what": "Ne", "through": "the top", "clear_after_fs": 137, "kinetic_energy_far_away_eV": 1.3, "degrees_from_the_normal": 33, "turned_by_degrees": 147, "cost_of_the_rest_of_its_way_when_taken_out_eV": -0.01}], "greatest_kinetic_energy_of_one_of_the_slab's_atoms_eV": {"Si": {"in_the_trajectory": 14.88, "from_a_head-on_collision_of_two_free_atoms": 24.33}, "H": {"in_the_trajectory": 3.59, "from_a_head-on_collision_of_two_free_atoms": 4.53}}, "where_the_energy_is_at_the_end_eV": {"the_motion_of_all_that_left": 1.62, "the_motion_of_all_that_stayed": 5.76, "potential_energy": 13.02, "taken_up_by_friction": 4.28, "lost_in_changes_of_electronic_state": 0.3, "lost_by_the_total's_error": 0.02}, "some_steps": {"columns": ["fs", "the projectile's depth, Å", "its kinetic energy, eV", "its nearest atom, Å", "the slab's kinetic energy, eV", "the potential energy, eV"], "rows": [[0.8, -4.12, 24.98, "H 2.79", 0.0, 0.02], [5.0, -3.47, 24.92, "H 2.16", 0.0, 0.08], [9.3, -2.82, 24.23, "H 1.60", 0.05, 0.7], [13.6, -2.17, 21.07, "H 1.35", 1.05, 2.87], [18.4, -1.53, 16.49, "Si 1.60", 3.83, 4.66], [24.1, -0.97, 3.6, "Si 1.24", 7.6, 13.81], [25.5, -0.91, 1.5, "Si 1.28", 10.65, 12.85], [47.7, -1.23, 1.06, "H 2.06", 14.7, 9.19], [66.2, -1.74, 1.24, "H 2.75", 8.53, 15.15], [84.3, -2.27, 1.29, "H 3.02", 8.52, 14.86], [119.9, -3.32, 1.29, "H 2.92", 3.52, 19.55], [137.5, -3.83, 1.29, "H 3.20", 3.49, 19.03], [178.0, null, null, null, 5.32, 16.66], [387.0, null, null, null, 5.36, 13.69]]}}, "the_hardest_collision": {"about": "The step with the greatest force on the projectile, before anything had left. Its potential energy counts from the slab at rest and the projectile far away, and is a single point in each method on r²SCAN's structures. ", "fs": 24.1, "depth_Å": -0.97, "nearest_atom": "Si", "distance_Å": 1.24, "the_projectile's_kinetic_energy_eV": 3.6, "potential_energy_eV": {"r²SCAN": 13.81, "r²SCAN+rVV10": 13.69, "PBEsol": 13.4, "RPBE": 14.42}, "the_methods'_spread": "1.02 eV, which is 4% of the impact's energy"}, "afterwards": {"about": "The slab was relaxed in r²SCAN to forces of 0.05 eV/Å, which can leave a few tenths of an eV of strain. The lasting energy is that of this slab, and of each atom or group that was taken out, relaxed and at rest, over the untouched slab's and the free projectile's. The other methods' are single points on r²SCAN's structures. One k-point couples the damage to its periodic images, so each method's value includes +0.15 eV, by which a shifted 2×2 mesh changes r²SCAN's on the same structures.", "lasting_energy_eV (negative is downhill)": {"r²SCAN": 4.79, "r²SCAN+rVV10": 4.78, "PBEsol": 4.58, "RPBE": 4.62}, "methods_on_its_sign": "they agree", "starting_places_with_no_like_atom_within_1_Å": "1 Si and 1 H", "net_moment_before_and_after_μB": [0.0, 1.0], "the_furthest_moves_of_over_1_Å": ["Si from -1.88 -0.96 -1.22 to -2.46 -0.64 -0.46"]}, "starting_structure": {"about": "36 atoms at and beneath the first contact, relaxed in r²SCAN. All places are in Cartesian Å, with x and y from the aim, and z from the host's top. The line of flight crosses x = y = 0 at z = -0.01.", "cell": [[10.872, 10.872, 0.0], [-10.872, 10.872, 0.0], [0.0, 0.0, 27.1]], "r²SCAN_gap_on_these_k-points_eV": 1.33, "atoms": ["H -0.47 0.34 1.39", "H 1.98 -2.11 1.40", "H 2.25 3.06 1.39", "H -3.19 -2.38 1.39", "H 4.70 0.61 1.40", "H -3.45 3.32 1.40", "H -0.73 -4.83 1.40", "Si 1.61 -1.74 0.00", "Si 4.33 0.98 0.00", "Si -1.11 -4.45 0.00", "Si -3.83 3.70 0.00", "Si -0.09 -0.03 -0.01", "Si 2.62 2.68 -0.01", "Si -2.81 -2.75 -0.01", "Si 3.40 -0.81 -1.21", "Si 0.68 -3.53 -1.21", "Si -2.04 4.63 -1.21", "Si -4.75 1.91 -1.21", "Si 0.84 1.75 -1.22", "Si -1.88 -0.96 -1.22", "Si 3.55 4.47 -1.22", "Si -4.60 -3.68 -1.22", "Si -0.60 3.19 -2.45", "Si -3.32 0.47 -2.45", "Si 4.83 -2.24 -2.45", "Si 2.11 -4.96 -2.45", "Si 2.12 0.47 -2.71", "Si -0.60 -2.25 -2.71", "Si -1.96 1.83 -3.84", "Si 0.76 4.55 -3.84", "Si -4.68 -0.89 -3.84", "Si 0.76 -0.89 -4.03", "Si 3.48 1.83 -4.03", "Si -1.95 -3.61 -4.03", "Si -0.63 0.50 -5.29", "Si 2.15 -2.28 -5.30"]}, "run_times": ["r²SCAN relaxation in VASP (192 atoms): 1,666 s on 32 vCPUs (AMD EPYC).", "single points of a free atom or molecule in VASP, in several spin states (r²SCAN), 2 runs (1 atoms): 30 to 35 s each on 16 vCPUs (AMD EPYC).", "a leg of a r²SCAN trajectory in VASP, 6 runs (193 atoms): 5,423 to 8,163 s each on 32 vCPUs (AMD EPYC, Intel Xeon).", "r²SCAN relaxation in VASP, after an impact (191 atoms): 4,207 s on 32 vCPUs (Intel Xeon).", "single points in VASP (r²SCAN, r²SCAN+rVV10, PBEsol, RPBE), 3 runs (191 to 193 atoms): 317 to 894 s each on 32 vCPUs (AMD EPYC).", "single points of a free atom or molecule in VASP, in several spin states (r²SCAN, r²SCAN+rVV10, PBEsol, RPBE), 2 runs (1 atoms): 65 to 72 s each on 16 vCPUs (AMD EPYC).", "single point in VASP (r²SCAN), 2 runs (191 to 192 atoms): 576 to 1,632 s each on 32 vCPUs (AMD EPYC, Intel Xeon).", "r²SCAN single point in VASP, with Bader's charges by critic2 (192 atoms): 299 s on 32 vCPUs (Intel Xeon)."]}